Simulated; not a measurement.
{"series": "The clean faces of Mo in Im-3m (229)", "what_changes": "the face and its ending", "about": "These values are gathered from the members' own records, and the series may have further members that aren't given here. A pair of members is compared in the methods that have both. The methods disagree on it if two put it in opposite orders, each by more than any stated margin, and it's otherwise too close to tell if one is within that margin. Signs are counted likewise. A percentage is null where the mean size is within the margin. Agreement between methods doesn't show that they're right.", "quantities": [{"quantity": "the surface energy, in J/m²", "methods_and_checks": ["Plane-wave PAW DFT, with no Hubbard U or spin–orbit coupling. rev-vdW-DF2 made the structures, and the other functionals are single points on those. Each energy had a search for lower electronic states, and is extrapolated to no smearing. optB88-vdW is close kin to rev-vdW-DF2, so their agreement shows little, and RPBE has no dispersion, which leaves layered and molecular crystals strained or unbound. Each slab is at least 12 Å thick, with the same ending on both sides and its middle held, and was shaken and relaxed in the face's smallest cell, so no larger reconstruction was searched. optB88-vdW and RPBE have spin on a slab only where rev-vdW-DF2 found a moment. Only the close-packed face and one stepped face were tried. The indices are those of a cell with sides of 3.149, 3.149 and 3.149 Å. These surface energies and work functions haven't been checked against measurements."], "members": [{"member": "(110), whose outer planes as cut, with their depths in Å, are Mo 0.0; Mo 2.2; Mo 4.5; Mo 6.7", "rev-vdW-DF2": 3.06, "r²SCAN+rVV10": 3.34, "optB88-vdW": 2.89, "RPBE": 2.59}, {"member": "(321), whose outer planes as cut, with their depths in Å, are Mo 0.0; Mo 0.8; Mo 1.7; Mo 2.5", "rev-vdW-DF2": 3.31, "r²SCAN+rVV10": 3.61, "optB88-vdW": 3.13, "RPBE": 2.83}], "agreement": {"margin": 0.03, "all methods": {"on_each_member's_sign": {"agree": 2, "disagree": 0}, "on_each_pair's_order": {"agree": 1, "disagree": 0}}, "r²SCAN+rVV10 against rev-vdW-DF2": {"on_each_member's_sign": {"agree": 2, "disagree": 0}, "on_each_pair's_order": {"agree": 1, "disagree": 0}, "mean_difference": 0.29, "mean_absolute_difference_as_percent_of_the_mean_size": 9.1, "mean_absolute_difference_in_changes_between_members_as_percent_of_their_mean_size": 8.0}, "optB88-vdW against rev-vdW-DF2": {"on_each_member's_sign": {"agree": 2, "disagree": 0}, "on_each_pair's_order": {"agree": 1, "disagree": 0}, "mean_difference": -0.175, "mean_absolute_difference_as_percent_of_the_mean_size": 5.5, "mean_absolute_difference_in_changes_between_members_as_percent_of_their_mean_size": 4.0}, "RPBE against rev-vdW-DF2": {"on_each_member's_sign": {"agree": 2, "disagree": 0}, "on_each_pair's_order": {"agree": 1, "disagree": 0}, "mean_difference": -0.475, "mean_absolute_difference_as_percent_of_the_mean_size": 14.9, "mean_absolute_difference_in_changes_between_members_as_percent_of_their_mean_size": 4.0}}}]}